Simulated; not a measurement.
{"film": "amorphous In–Ga–Zn oxide (In:Ga:Zn = 4:2:3)", "defect": "one H in an oxygen vacancy", "series": "Single H atoms in oxygen vacancies in amorphous In–Ga–Zn oxide (In:Ga:Zn = 4:2:3), from site to site", "method": "Plane-wave PAW DFT in our DFT code, at the one k-point (¼, ¼, ¼) and at the film's own fixed lattice. r²SCAN found the structures, with the middle of a smooth cutoff at 330 eV in the searches and then at 540 eV. HSE06, DD-PBE0 and HISS are single points at those structures, at 510 eV. DD-PBE0 has 1/ε∞ = 0.267 of exact exchange, by the film's calculated ε∞, and HISS is a double range-separated hybrid. An even number of electrons was relaxed without spin, and then tested for a lower magnetic state in r²SCAN, but in the hybrids only at saddles with a narrow gap. \"HSE06, relaxed\" is no single point, but has each structure converged again in HSE06. At each charge DFT relaxed starting structures about the site, and for a full shell that stayed there a learned potential proposed more. The lowest form at the site was taken, which needn't be the lowest in the cell. Where hops were searched, it then settled, step by step, into any lower minimum that it reaches with its electrons kept, either over less than 0.2 eV or, if that minimum is no hop away, by a way no higher than its lowest hop. Values are for the settled form unless they say otherwise. Only forms with the H on metal were searched, and a hydroxyl beside trapped electrons may lie lower. Further electrons count as the defect's if a metal within 4.2 Å of the H has a good share of them, so their trap may be a new bond beside it. Some starts at −1 moved metals or an O by 1 to 3 Å to make room for one, and how fast such a form arises is unknown. The learned potential followed up only the first round of those starts, and only where that gave a new or lower form. A hop moves an O or H by over 1.5 Å to another site, or changes what an H is bonded to. It keeps any trapped electrons at every minimum and saddle on its way, and in r²SCAN has a barrier back of at least 0.15 eV. Its barrier is r²SCAN's highest saddle over the start, with no zero-point energy or correction for images. Where it has several, those within 0.1 eV of that one were tested too, and some lower ones, as where its prefactor is large. Its rate adds the waiting time over any of them that lengthens the wait by a quarter or more in some method. An untested one may still be the slowest. A rate is along that one way, and counts no time in any minimum but the start. A hop's end may fall further. A single hop may be undone, so these aren't the activation energies of diffusion. Climbing-image nudged elastic bands (NEBs) ran towards the likeliest neighbouring minima. A saddle was sought at each hump, and any that converged was relaxed down both sides, until saddles, or NEBs with no hump, joined the two ends, or a few rounds had run. The lowest hops found are given, with each sort of end in turn. Rates are from harmonic transition-state theory with quantum modes and no thermal expansion, times Skodje and Truhlar's tunnelling factor for a parabolic barrier. A prefactor is one saddle's rate divided by exp(−barrier/kT), so it includes the zero-point energy, which the barrier leaves out. Every method's rate has r²SCAN's prefactor, in which any other mode within 15 cm⁻¹ of zero counts as 15. The modes are the whole cell's, at the lower cutoff. Structures and charges are r²SCAN's. In, Ga and Zn count as bonded to O within 2.65, 2.35 and 2.5 Å, and to H within 2.45, 2.2 and 2.25. A bond to O is broken or made if it passes that by 0.15 Å on both sides. Coordinates are in Å from the O, the vacant site, the H or the middle of two H.", "film's_making": "The film is modelled by 6 cubic, periodic and stoichiometric cells of 168 atoms, with no surface and no hydrogen of their own. A learned potential cooled each from a melt, at 10 K/ps from 1,900 to 700 K, at no pressure. 2 more of this film's cells were dropped for beginning to crystallise. r²SCAN relaxed the cells to zero pressure, though a cube keeps a shear stress of about 1 GPa, and aged them: it put a vacancy (neutral, and +2) or a proton at each O, or a hydride beside each metal atom, relaxed, undid that and relaxed again, and kept any form that was over 0.04 eV lower with no O–O or metal–metal bond. A wider search can still find lower ones. A sputtered or ALD film isn't made so, and its structure may differ.", "known_errors": "At 34 sites r²SCAN's search was repeated with twice the effort and another seed. Of their 50 lowest barriers, 37 stayed within 0.05 eV. The rest moved by a median of 24%, and three several-fold, mostly as the defect began in another form. At the full cutoff and with opposite finite differences, 12 hops' r²SCAN prefactors moved by 0.08 of a decade (root mean square; 20%), but the harmonic approximation itself wasn't tested. Converged again in cells eight times as large, in r²SCAN at the lower cutoff, 61 barriers moved by 0.10 eV (root mean square; 12% of their mean), and most where the defect rearranges the film widely. Nine more had saddles whose filled level lay over r²SCAN's conduction edge or within 0.3 eV of it, and at least four of those ionised. Even with their electrons kept at the defect, the nine fell by 25% on average (17% in HSE06 at those structures), and two by over 75%. At the same structures, 31 r²SCAN barriers differed in VASP by 0.05 eV (root mean square; 6%). Against the RPA at the same structures, 36 barriers of defects with H were on average 12% lower in r²SCAN, and 7 to 8% in HSE06 and DD-PBE0, while HISS's scattered by 12%. For 24 of bare vacancies, the root mean square difference was 5% in HSE06 and DD-PBE0, 10% in r²SCAN and 14% in HISS.", "lab_check": "We found no measured barrier or rate that is known to be this defect's, so these values are unchecked. Models of films' anneals and transistors' drift that were built on like calculations have missed their tests against measurements.", "cell": {"atoms": "In32 Ga16 Zn24 O96", "side_Å": 12.93, "film's_density_g/cm³": 6.04}, "site": "cell 2, site 107 (InGaZn2), an O that was chosen at random, apart from its cell's others", "charges": [{"charge": "+1", "start": {"vacant_O_site_in_the_perfect_film": {"its_metals_(and_how_many_O_each_has)": "Ga at 1.88 Å (4 O), Zn at 2.05 Å (4 O), Zn at 2.06 Å (5 O), In at 2.41 Å (5 O)", "Bader_charge_e": -1.31, "electron's_potential_energy_over_the_mean_at_O_eV": -0.72}, "hydrogen_is": "H on metal", "hydrogen": [{"nearest_O_Å": 2.767, "its_metals": "Zn at 1.70 Å (4 O), Zn at 1.71 Å (3 O)", "Bader_charge_e": -0.44}]}, "search": "49 relaxations at neighbouring places, 27 NEBs and 30 saddles", "hops": [{"hop": "from H on metal to a hydroxyl", "saddles_on_the_way": 2, "H_moves_Å": [2.83], "film's_change": {"furthest_move": "Ga by 1.19 Å", "move_over_0.5_Å": "1 Ga, 1 In and 1 O", "bonds_broken": "2 In–O and 2 Ga–O", "bonds_made": "2 In–O and 1 Ga–O"}, "saddle": {"its_unstable_mode_moves_most": "H", "hydrogen": [{"nearest_O_Å": 1.501, "its_metals": "Ga at 2.01 Å (3 O), Zn at 2.04 Å (3 O)", "Bader_charge_e": -0.04}], "atoms_within_3.5_Å_of_the_moving_H_xyz": "H 0.00 0.00 0.00; O -1.08 -0.51 -0.91; Ga 0.77 1.09 1.51; Zn 1.72 0.36 -1.04; In -2.19 -1.70 0.64; Ga -0.44 -1.01 -2.73; O 1.43 2.30 -1.17; Zn 2.35 -1.60 0.89; O 0.01 2.78 1.18; O 1.24 -0.29 -2.74; In -0.55 3.01 -0.92; O 0.09 0.74 3.22; O -1.44 1.84 -2.36; In -2.99 0.78 -1.45; O -1.72 -1.35 2.62; O 3.31 -0.81 -0.77", "imaginary_wavenumber_cm⁻¹": 1315}, "end": {"hydrogen_is": "a hydroxyl", "hydrogen": [{"nearest_O_Å": 0.971, "next_O_Å": 1.96, "between_those_O_Å": 2.67, "nearest_O's_metals": "Ga at 1.94 Å (5 O), In at 2.19 Å (5 O)", "Bader_charge_e": 0.58}], "trapped_electrons": {"of_the_highest_filled_level": "Ga with 3 O has 16% (and gains 0.69 e), Zn with 3 O has 11% (and gains 0.31 e), Zn with 4 O has 9% (and gains 0.25 e)", "closest_of_those_metals": "Zn–Zn at 2.52 Å, against 2.76 in the perfect film"}}, "end_over_the_start_eV": {"r²SCAN": -0.3, "HSE06": -0.33, "DD-PBE0": -0.32, "HISS": -0.17, "HSE06, relaxed": -0.34}, "barrier_eV": {"r²SCAN": 1.38, "HSE06": 1.42, "DD-PBE0": 1.46, "HISS": 1.66, "HSE06, relaxed": 1.39}, "barrier's_range_across_methods": {"eV": 0.27, "percent_of_their_mean": 19}, "zero-point_change_eV": -0.14, "rates": {"100 °C": {"prefactor_THz": 770000.0, "log10_of_the_rate_per_second": {"r²SCAN": -0.8, "HSE06": -1.3, "DD-PBE0": -1.8, "HISS": -4.5, "HSE06, relaxed": -0.9}, "range_in_decades": 3.7, "H's_rate_over_D's": 4.7}, "250 °C": {"prefactor_THz": 180000.0, "log10_of_the_rate_per_second": {"r²SCAN": 3.9, "HSE06": 3.6, "DD-PBE0": 3.2, "HISS": 1.3, "HSE06, relaxed": 3.9}, "range_in_decades": 2.6, "H's_rate_over_D's": 2.4}, "400 °C": {"prefactor_THz": 110000.0, "log10_of_the_rate_per_second": {"r²SCAN": 6.7, "HSE06": 6.4, "DD-PBE0": 6.1, "HISS": 4.6, "HSE06, relaxed": 6.6}, "range_in_decades": 2.0, "H's_rate_over_D's": 1.9}}, "notes": ["Its prefactor is unusually large, as the modes are much softer at the saddle. The harmonic rate may be too high, or another of its saddles may limit it."]}, {"hop": "H moves among the metals", "saddles_on_the_way": 1, "H_moves_Å": [2.97], "film's_change": {"furthest_move": "Zn by 0.80 Å", "move_over_0.5_Å": "1 Zn, 1 Ga and 4 O", "bonds_broken": "3 Ga–O and 1 Zn–O", "bonds_made": "1 Ga–O and 1 Zn–O"}, "saddle": {"its_unstable_mode_moves_most": "H", "hydrogen": [{"nearest_O_Å": 2.636, "its_metals": "In at 1.90 Å (5 O)", "Bader_charge_e": -0.48}], "atoms_within_3.5_Å_of_the_moving_H_xyz": "H 0.00 0.00 0.00; In 0.12 1.70 -0.82; O -0.73 0.66 -2.45; O 0.83 2.22 1.23; Zn 2.26 -0.69 -1.39; O 2.16 1.20 -1.25; Ga 1.60 0.92 2.26; In -2.37 -0.47 -1.75; O 0.41 -0.23 3.02; O -1.74 2.73 0.20; O -1.33 -2.29 -2.01; O -3.02 -1.40 0.07; Zn -0.96 2.72 1.92", "imaginary_wavenumber_cm⁻¹": 158}, "end": {"hydrogen_is": "H on metal", "hydrogen": [{"nearest_O_Å": 2.468, "its_metals": "In at 1.89 Å (5 O), In at 2.18 Å (5 O)", "Bader_charge_e": -0.46}]}, "end_over_the_start_eV": {"r²SCAN": 1.43, "HSE06": 1.42, "DD-PBE0": 1.43, "HISS": 1.47, "HSE06, relaxed": 1.42}, "barrier_eV": {"r²SCAN": 1.79, "HSE06": 1.79, "DD-PBE0": 1.8, "HISS": 1.91, "HSE06, relaxed": 1.79}, "barrier's_range_across_methods": {"eV": 0.12, "percent_of_their_mean": 7}, "zero-point_change_eV": -0.07, "rates": {"100 °C": {"prefactor_THz": 530.0, "log10_of_the_rate_per_second": {"r²SCAN": -9.4, "HSE06": -9.4, "DD-PBE0": -9.6, "HISS": -11.1, "HSE06, relaxed": -9.4}, "range_in_decades": 1.7, "H's_rate_over_D's": 1.6}, "250 °C": {"prefactor_THz": 390.0, "log10_of_the_rate_per_second": {"r²SCAN": -2.6, "HSE06": -2.6, "DD-PBE0": -2.8, "HISS": -3.8, "HSE06, relaxed": -2.6}, "range_in_decades": 1.2, "H's_rate_over_D's": 1.4}, "400 °C": {"prefactor_THz": 340.0, "log10_of_the_rate_per_second": {"r²SCAN": 1.2, "HSE06": 1.1, "DD-PBE0": 1.0, "HISS": 0.2, "HSE06, relaxed": 1.2}, "range_in_decades": 0.9, "H's_rate_over_D's": 1.3}}}, {"hop": "from H on metal to a hydroxyl", "saddles_on_the_way": 2, "H_moves_Å": [3.62], "film's_change": {"furthest_move": "Ga by 1.17 Å", "move_over_0.5_Å": "1 Ga, 2 O and 1 In", "bonds_broken": "1 In–O and 2 Ga–O", "bonds_made": "3 In–O"}, "saddle": {"its_unstable_mode_moves_most": "H", "hydrogen": [{"nearest_O_Å": 1.492, "its_metals": "Zn at 1.89 Å (4 O), Zn at 2.03 Å (3 O)", "Bader_charge_e": -0.01}], "atoms_within_3.5_Å_of_the_moving_H_xyz": "H 0.00 0.00 0.00; O -0.90 -1.19 -0.04; Zn 1.75 -0.10 0.72; Zn 1.02 1.39 -1.08; O 1.83 -1.84 -0.21; In 0.19 -2.49 -1.28; In -2.83 -0.75 0.48; O 0.86 -0.69 2.85; O 0.63 0.90 -2.88; O 2.92 0.54 -1.12; O -2.42 0.10 -2.12; O -2.17 -0.11 2.42; Ga -0.97 0.14 -3.26; Ga -0.61 0.27 3.36", "imaginary_wavenumber_cm⁻¹": 1330}, "end": {"hydrogen_is": "a hydroxyl", "hydrogen": [{"nearest_O_Å": 0.977, "next_O_Å": 1.97, "between_those_O_Å": 2.94, "nearest_O's_metals": "In at 2.08 Å (6 O), In at 2.16 Å (6 O)", "Bader_charge_e": 0.59}], "trapped_electrons": {"of_the_highest_filled_level": "Ga with 3 O has 15% (and gains 0.69 e), Zn with 3 O has 10% (and gains 0.29 e), Zn with 4 O has 9% (and gains 0.25 e)", "closest_of_those_metals": "Zn–Zn at 2.52 Å, against 2.76 in the perfect film"}}, "end_over_the_start_eV": {"r²SCAN": -0.3, "HSE06": -0.28, "DD-PBE0": -0.26, "HISS": -0.12, "HSE06, relaxed": -0.29}, "barrier_eV": {"r²SCAN": 1.94, "HSE06": 2.08, "DD-PBE0": 2.13, "HISS": 2.39, "HSE06, relaxed": 2.06}, "barrier's_range_across_methods": {"eV": 0.45, "percent_of_their_mean": 21}, "zero-point_change_eV": -0.11, "rates": {"100 °C": {"prefactor_THz": 15000.0, "log10_of_the_rate_per_second": {"r²SCAN": -10.1, "HSE06": -12.0, "DD-PBE0": -12.6, "HISS": -16.1, "HSE06, relaxed": -11.7}, "range_in_decades": 6.1, "H's_rate_over_D's": 4.8}, "250 °C": {"prefactor_THz": 3800.0, "log10_of_the_rate_per_second": {"r²SCAN": -3.1, "HSE06": -4.5, "DD-PBE0": -5.0, "HISS": -7.4, "HSE06, relaxed": -4.3}, "range_in_decades": 4.3, "H's_rate_over_D's": 2.3}, "400 °C": {"prefactor_THz": 2400.0, "log10_of_the_rate_per_second": {"r²SCAN": 0.8, "HSE06": -0.2, "DD-PBE0": -0.6, "HISS": -2.5, "HSE06, relaxed": -0.1}, "range_in_decades": 3.4, "H's_rate_over_D's": 1.9}}, "notes": ["Its prefactor is unusually large, as the modes are much softer at the saddle. The harmonic rate may be too high, or another of its saddles may limit it."]}, {"hop": "H moves among the metals", "saddles_on_the_way": 1, "H_moves_Å": [3.83], "film's_change": {"furthest_move": "Zn by 0.39 Å"}, "saddle": {"its_unstable_mode_moves_most": "H", "hydrogen": [{"nearest_O_Å": 2.341, "its_metals": "Zn at 1.76 Å (3 O), Ga at 1.88 Å (4 O)", "Bader_charge_e": -0.45}], "atoms_within_3.5_Å_of_the_moving_H_xyz": "H 0.00 0.00 0.00; Zn 1.50 0.90 -0.18; Ga 0.41 -0.65 1.72; O 0.72 1.26 1.84; O 1.57 -0.17 -1.80; O -1.34 -1.36 1.72; O 2.07 -1.21 1.14; O -1.80 -0.27 -2.11; Zn -1.23 -2.51 0.11; O -2.28 1.62 0.89; Ga -0.83 2.18 1.96; O 0.46 -2.93 -0.87; In 0.04 -0.50 -3.08; In 2.42 -1.89 -0.81; In -3.09 0.86 -0.95", "imaginary_wavenumber_cm⁻¹": 128}, "end": {"hydrogen_is": "H on metal", "hydrogen": [{"nearest_O_Å": 2.324, "its_metals": "Ga at 1.71 Å (4 O), Zn at 1.77 Å (4 O)", "Bader_charge_e": -0.43}]}, "end_over_the_start_eV": {"r²SCAN": 2.03, "HSE06": 2.1, "DD-PBE0": 2.12, "HISS": 2.29, "HSE06, relaxed": 2.08}, "barrier_eV": {"r²SCAN": 2.5, "HSE06": 2.51, "DD-PBE0": 2.51, "HISS": 2.59, "HSE06, relaxed": 2.51}, "barrier's_range_across_methods": {"eV": 0.08, "percent_of_their_mean": 3}, "zero-point_change_eV": 0.0, "rates": {"100 °C": {"prefactor_THz": 8.2, "log10_of_the_rate_per_second": {"r²SCAN": -20.9, "HSE06": -20.9, "DD-PBE0": -21.0, "HISS": -22.0, "HSE06, relaxed": -21.0}, "range_in_decades": 1.1, "H's_rate_over_D's": 1.1}, "250 °C": {"prefactor_THz": 8.3, "log10_of_the_rate_per_second": {"r²SCAN": -11.2, "HSE06": -11.2, "DD-PBE0": -11.3, "HISS": -12.0, "HSE06, relaxed": -11.2}, "range_in_decades": 0.8, "H's_rate_over_D's": 1.1}, "400 °C": {"prefactor_THz": 8.3, "log10_of_the_rate_per_second": {"r²SCAN": -5.8, "HSE06": -5.9, "DD-PBE0": -5.9, "HISS": -6.4, "HSE06, relaxed": -5.9}, "range_in_decades": 0.6, "H's_rate_over_D's": 1.1}}}]}], "note_on_the_runs": "A run of rough relaxations has up to four, with the time of all and the steps of the longest.", "run_times": ["rough r²SCAN relaxations of a search, in our DFT code, 18 runs (168 atoms): 301 to 655 s each on 8 vCPUs (AMD EPYC).", "rough r²SCAN bands, with their saddles and descents, in our DFT code, 27 runs (168 atoms): 166 to 2,256 s each on 8 vCPUs (AMD EPYC, Intel Xeon).", "r²SCAN saddle search and single point, in our DFT code, 4 runs (168 atoms): 296 to 326 s each on 8 vCPUs (AMD EPYC).", "single points in HSE06, DD-PBE0, HISS, with the search for lower states, in our DFT code, 6 runs (168 atoms): 42 to 93 s each on one H200.", "HSE06 saddle search and single point, in our DFT code, 3 runs (168 atoms): 33 to 43 s each on one H200.", "r²SCAN relaxation and single point, in our DFT code, 4 runs (168 atoms): 207 to 278 s each on 8 vCPUs (AMD EPYC).", "HSE06 relaxation and single point, in our DFT code, 3 runs (168 atoms): 21 to 28 s each on one H200.", "the whole cell's rough r²SCAN force constants, by finite differences, in our DFT code, 4 runs (168 atoms): 163 to 215 s each on one H200.", "single points in HSE06, DD-PBE0, HISS, with the search for lower states, in our DFT code, 2 runs (168 atoms): 40 to 44 s each on one H100.", "HSE06 saddle search and single point, in our DFT code (168 atoms): 29 s on one H100.", "HSE06 relaxation and single point, in our DFT code (168 atoms): 29 s on one H100.", "the whole cell's rough r²SCAN force constants, by finite differences, in our DFT code (168 atoms): 329 s on one H100."]}